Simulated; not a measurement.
{"formula": "LiBaInSb2", "space_group": "I-4m2", "property": "Bader charges", "method": {"name": "r²SCAN+rVV10, with Bader's analysis of the density", "program": "our DFT code", "known_error": "In our tests on over 100 crystals, our DFT code's and VASP's mean charges of an element differed by 0.01 e in the median, and by about 0.3 e at most, in perchlorates, where our DFT code's match a calculation with all the electrons."}, "notes": ["A Bader charge is not an oxidation state: in a salt it's usually smaller, and in an alloy it also counts how the atoms share the space.", "Our own script averages the atoms' charges, and gives any maximum of the density on a bond between two like atoms of a non-metal or metalloid to those atoms.", "The values leave out spin–orbit coupling.", "The remaining notes are on the crystal's structure and ground state.", "The ground state's two gaps alone don't show whether spin–orbit coupling has inverted the bands.", "With spin–orbit coupling a gap in r²SCAN+rVV10 is usually too narrow, unless the bands are inverted, so it needn't be nearer the real one than the gap without."], "caution": "The crystal's structure or ground state is in some doubt; see the notes after the results.", "structure": {"cell": {"a": 4.496, "c": 14.719}, "sites": [["Li", "2a", 0, 0, 0], ["Ba", "2c", 0, 0.5, 0.25], ["In", "2b", 0, 0, 0.5], ["Sb", "4f", 0, 0.5, 0.6224]], "relaxed_in": "r²SCAN+rVV10", "starting_structure": "a guess, made by putting other elements into another crystal's structure, and relaxing or resizing it with learned potentials"}, "values": {"mean_charges_e": {"Li": 0.87, "Ba": 1.36, "In": 0.28, "Sb": -1.25}, "mean_basin_volumes_Å3": {"Li": 3.9, "Ba": 30.0, "In": 26.9, "Sb": 44.0}}, "ground_state": {"method": "r²SCAN+rVV10", "program": "our DFT code", "energy_above_hull_meV_per_atom": 0, "magnetic_order": "none"}, "notes_on_the_results": {"notes": ["The remaining notes are on the crystal's structure and ground state.", "An estimate puts this formula's other structure higher. It rests on a stored DFT result in our DFT code's r²SCAN, shifted by a fit to the scale of our DFT code's r²SCAN+rVV10. Only the shift depends on a structure that a learned potential relaxed.", "In r²SCAN+rVV10, a gap as narrow as this crystal's is often half the real one, or less."]}, "run_times": {"this_property": ["Our DFT code, r²SCAN+rVV10 single point with Bader charges (5 atoms, 243 k-points): 16 s on 4 vCPUs (Intel Xeon)."]}}